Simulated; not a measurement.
{"formula": "Fr4RhO4", "space_group": "C2/m", "property": "orbital make-up of the electronic states", "method": {"name": "r²SCAN+rVV10, with Löwdin's projections of the states", "program": "our DFT code", "known_error": "In our tests on 61 crystals, our DFT code and VASP agreed within 0.05 eV on a centre and 1 point on a share nine times in ten, but another choice of orbitals often changes a share by 10 to 60% of itself, and typically moves a centre by 0.1 eV, or by 0.3 for an early metal's d and 0.7 for a metal's p."}, "notes": ["Our DFT code projects the states on free atoms' orbitals, made orthogonal by Löwdin's method, and our own script averages over energy, so counts and shares are approximate.", "A shell's centre is the mean energy of the middle 80% of its filled states, over all its element's atoms, and its marks are the means around their 10% and 90% points. Its count includes its share of the bonds, so a formally empty shell has one too.", "What a shell has below the lowest energy that is counted, as in the 2s bands of N, O and F, is left out, so its count can be short.", "Energies are from the valence-band top, and states are counted down to −12 eV. A shell may have gaps between its marks, so its centre is a mean and needn't be a level. Weight in a distant band can pull a mark far out, and the centre too.", "The shares of the highest filled and the lowest empty state are means over any states that are degenerate with them. Those within 0.3 eV can differ, since a flatter band nearby can outweigh that state.", "The rest of the states lies in shells that aren't named, such as most elements' outer s, or in no orbital, as between the atoms. Most metals' empty p shells aren't projected on, so their neighbours' counts and shares take in part of that weight.", "The values leave out spin–orbit coupling.", "The remaining notes are on the crystal's structure and ground state.", "Nearly all the compounds of Fr from which the hull is built are copies of like elements' compounds, so a missing competing phase is likelier than usual.", "Without a U, the gap in r²SCAN+rVV10 of a compound with moments on an open d shell can be several times too narrow.", "The magnetic orders were compared without spin–orbit coupling, which is strong on Rh, and can change which is lowest.", "r²SCAN+rVV10 can choose the wrong magnetic order, or give one to a crystal that really has none."], "values": {"filled_shells": {"Rh 4d": {"electrons_per_atom": 7.0, "centre_eV": -3.23, "lower_mark_eV": -5.1, "upper_mark_eV": -0.5}, "O 2p": {"electrons_per_atom": 5.1, "centre_eV": -2.03, "lower_mark_eV": -4.9, "upper_mark_eV": -0.5}}, "shares_within_0.3_eV_of_the_valence_band_top_percent": {"O 2p": 59, "Rh 4d": 34, "the rest": 8}, "shares_within_0.3_eV_of_the_conduction_band_bottom_percent": {"Rh 4d": 47, "O 2p": 46, "the rest": 7}, "shares_of_the_highest_filled_state_percent": {"O 2p": 63, "Rh 4d": 31, "the rest": 6}, "shares_of_the_lowest_empty_state_percent": {"Rh 4d": 48, "O 2p": 41, "the rest": 11}}, "structure": {"cell": {"a": 10.601, "b": 6.759, "c": 6.755, "beta": 109.21}, "sites": [["Fr", "4i", 0.1892, 0, 0.5875], ["Fr", "4i", 0.3885, 0, 0.1666], ["Rh", "2a", 0, 0, 0], ["O", "8j", 0.1091, 0.2003, 0.1746]], "relaxed_in": "r²SCAN+rVV10", "starting_structure": "a guess, made by putting other elements into another crystal's structure, with its cell estimated from like compounds, by learned potentials and a fit to DFT's volumes"}, "ground_state": {"method": "r²SCAN+rVV10", "program": "our DFT code", "energy_above_hull_meV_per_atom": 0, "magnetic_order": "antiferromagnetic"}, "run_times": {"this_property": ["Our DFT code, r²SCAN+rVV10 single point with density of states (18 atoms, 48 k-points, 432-point k-mesh for the density of states, spin-polarised): 2.3 min on 16 vCPUs (Intel Xeon)."]}}